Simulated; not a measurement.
{"formula": "Na2RaSnS4", "space_group": "I-42m", "property": "band gap", "method": {"name": "HSE06, without phonons or spin–orbit coupling, but for the values that name the coupling", "program": "dft", "known_error": "In our tests on 150 semiconductors to which it gave 1 to 4 eV, HSE06 missed the measured gap by 0.3 eV on average, and was up to about 1 eV too narrow in ionic ones."}, "notes": ["The change that spin–orbit coupling makes to the gap is from HSE06 made self-consistent with it.", "The remaining notes are on the crystal's structure and ground state.", "Nearly all the compounds of Ra from which the hull is built are copies of like elements' compounds, so a missing competing phase is likelier than usual."], "values": {"band_gap_eV": 3.52, "gap_type": "direct", "valence_top_at": "Γ", "conduction_bottom_at": "Γ", "least_direct_gap_eV": 3.52, "band_gap_with_spin_orbit_eV": 3.48, "least_direct_gap_with_spin_orbit_eV": 3.48}, "structure": {"cell": {"a": 7.253, "c": 8.208}, "sites": [["Na", "4d", 0, 0.5, 0.25], ["Ra", "2a", 0, 0, 0], ["Sn", "2b", 0, 0, 0.5], ["S", "8i", 0.1939, 0.1939, 0.3364]], "relaxed_in": "r²SCAN+rVV10", "starting_structure": "a guess, made by putting other elements into another crystal's structure, with its cell estimated from like compounds, by learned potentials and a fit to DFT's volumes"}, "ground_state": {"method": "r²SCAN+rVV10", "program": "dft", "energy_above_hull_meV_per_atom": 0, "band_gap_eV": 2.94, "band_gap_with_spin_orbit_eV": 2.93, "magnetic_order": "none"}, "run_times": {"this_property": ["HSE06 single point with band energies (8 atoms, 75 k-points, bands at 3 k-points): 15 s on 16 vCPUs (Intel Xeon).", "HSE06 single point (8 atoms, 16 k-points): 12 s on 16 vCPUs (Intel Xeon).", "HSE06+SOC single point (8 atoms, 16 k-points): 2.0 min on 16 vCPUs (Intel Xeon).", "Together these used 40 vCPU-minutes."]}}